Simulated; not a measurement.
{"formula": "KLuPo2", "space_group": "R-3m", "property": "band gap", "method": {"name": "HSE06, without phonons or spin–orbit coupling, but for the values that name the coupling", "program": "dft", "known_error": "We have no test against measurement on compounds of Po or At, and in our tests on 56 of Tl, Pb or Bi, HSE06 without spin–orbit coupling missed the measured gap by 0.5 eV on average, and was usually too wide."}, "notes": ["The change that spin–orbit coupling makes to the gap is from HSE06 made self-consistent with it.", "The gap with the coupling is the one to compare with measurement.", "In our tests on 16 gaps under 4 eV, HSE06 with the coupling was 0.2 eV narrower than measured on average, and it can be 1 eV narrower in an ionic crystal.", "Coordinates of k are in the reciprocal axes of the conventional cell.", "The remaining notes are on the crystal's structure and ground state.", "Nearly all the compounds of Po from which the hull is built are copies of like elements' compounds, so a missing competing phase is likelier than usual."], "structure": {"cell": {"a": 4.489, "c": 24.852}, "sites": [["K", "3a", 0, 0, 0], ["Lu", "3b", 0, 0, 0.5], ["Po", "6c", 0, 0, 0.2367]], "relaxed_in": "r²SCAN+rVV10", "starting_structure": "a guess, made by putting other elements into another crystal's structure, with its cell estimated from like compounds, by learned potentials and a fit to DFT's volumes"}, "values": {"band_gap_eV": 1.73, "gap_type": "indirect", "valence_top_at": "Γ", "conduction_bottom_at": "zone-boundary point k = (0, 0.5, 1)", "least_direct_gap_eV": 2.16, "least_direct_gap_at": "Γ", "band_gap_with_spin_orbit_eV": 0.82, "least_direct_gap_with_spin_orbit_eV": 1.25}, "ground_state": {"method": "r²SCAN+rVV10", "program": "dft", "energy_above_hull_meV_per_atom": 0, "band_gap_eV": 1.41, "band_gap_with_spin_orbit_eV": 0.58, "magnetic_order": "none"}, "run_times": {"this_property": ["HSE06 single point with band energies (4 atoms, 108 k-points, bands at 2 k-points): 38 s on 16 vCPUs (Intel Xeon).", "HSE06 single point (4 atoms, 32 k-points): 9 s on 16 vCPUs (Intel Xeon).", "HSE06+SOC single point (4 atoms, 32 k-points): 57 s on 16 vCPUs (Intel Xeon).", "Together these used 28 vCPU-minutes."]}}